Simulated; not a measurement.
{"series": "In in silicides, between the sites", "what_changes": "the host", "about": "These values are gathered from the members' own records, and the series may have further members that aren't given here. A pair of members is compared in the methods that have both. The methods disagree on it if two put it in opposite orders, each by more than any stated margin, and it's otherwise too close to tell if one is within that margin. Signs are counted likewise. A percentage is null where the mean size is within the margin. Agreement between methods doesn't show that they're right.", "quantities": [{"quantity": "the solution energy from the guest's element, in eV", "methods_and_checks": [{"for": ["C49 TiSi₂", "TiSi", "TiSi₂", "Ti₅Si₃", "CoSi₂", "NiSi", "NiSi₂", "Ni₂Si", "Ni₃Si", "ZrSi₂", "NbSi₂", "MoSi₂", "Mo₃Si", "CsCl-type RuSi", "RhSi", "Pd₂Si", "TaSi₂", "WSi₂", "IrSi"], "about": "Calculated in the DFT code at 0 K, at r²SCAN's structures, which began from a learned potential's search. The other methods are single points. These solution energies haven't been checked against measurements."}, {"for": ["VSi₂", "CoSi"], "about": "The other methods are single points. These solution energies haven't been checked against measurements."}], "members": [{"member": "C49 TiSi₂", "note": "In its lowest form the guest has taken a host atom's site, and pushed that atom out. Its own record lists a doubt.", "r²SCAN": 5.78, "PBEsol": 5.84, "RPBE": 5.65, "optB86b-vdW": 5.73}, {"member": "TiSi", "note": "In its lowest form the guest has taken a host atom's site, and pushed that atom out.", "r²SCAN": 5.9, "PBEsol": 5.69, "RPBE": 5.68, "optB86b-vdW": 5.7}, {"member": "TiSi₂", "note": "In its lowest form the guest has taken a host atom's site, and pushed that atom out.", "r²SCAN": 3.82, "PBEsol": 4.01, "RPBE": 3.93, "optB86b-vdW": 3.85}, {"member": "Ti₅Si₃", "note": "In its lowest form the guest has taken a host atom's site, and pushed that atom out.", "r²SCAN": 1.79, "PBEsol": 1.64, "RPBE": 1.87, "optB86b-vdW": 1.65}, {"member": "VSi₂"}, {"member": "CoSi"}, {"member": "CoSi₂", "note": "In its lowest form the guest has taken a host atom's site, and pushed that atom out.", "r²SCAN": 3.38, "PBEsol": 3.17, "RPBE": 3.24, "optB86b-vdW": 3.29}, {"member": "NiSi", "note": "In its lowest form the guest has taken a host atom's site, and pushed that atom out.", "r²SCAN": 3.84, "PBEsol": 3.82, "RPBE": 3.72, "optB86b-vdW": 3.78}, {"member": "NiSi₂", "note": "In its lowest form the guest has taken a host atom's site, and pushed that atom out.", "r²SCAN": 5.32, "PBEsol": 4.72, "RPBE": 4.54, "optB86b-vdW": 4.63}, {"member": "Ni₂Si", "note": "In its lowest form the guest has taken a host atom's site, and pushed that atom out.", "r²SCAN": 5.06, "PBEsol": 5.03, "RPBE": 4.73, "optB86b-vdW": 4.84}, {"member": "Ni₃Si", "note": "In its lowest form the guest has taken a host atom's site, and pushed that atom out. A structure with a host atom further away lies about 0.4 eV lower, and isn't counted. Its own record lists a doubt.", "r²SCAN": 5.2, "PBEsol": 5.09, "RPBE": 4.63, "optB86b-vdW": 4.72}, {"member": "ZrSi₂", "note": "In its lowest form the guest has taken a host atom's site, and pushed that atom out.", "r²SCAN": 3.8, "PBEsol": 3.79, "RPBE": 3.9, "optB86b-vdW": 3.92}, {"member": "NbSi₂", "note": "In its lowest form the guest has taken a host atom's site, and pushed that atom out.", "r²SCAN": 4.68, "PBEsol": 4.83, "RPBE": 4.84, "optB86b-vdW": 4.69}, {"member": "MoSi₂", "note": "In its lowest form the guest has taken a host atom's site, and pushed that atom out. A structure with a host atom further away lies about 0.3 eV lower, and isn't counted. Its own record lists a doubt.", "r²SCAN": 7.26, "PBEsol": 7.24, "RPBE": 7.18, "optB86b-vdW": 7.0}, {"member": "Mo₃Si", "note": "In its lowest form the guest has taken a host atom's site, and pushed that atom out.", "r²SCAN": 7.94, "PBEsol": 7.86, "RPBE": 7.57, "optB86b-vdW": 7.6}, {"member": "CsCl-type RuSi", "note": "In its lowest form the guest has taken a host atom's site, and pushed that atom out.", "r²SCAN": 8.09, "PBEsol": 8.09, "RPBE": 7.62, "optB86b-vdW": 7.59}, {"member": "RhSi", "note": "In its lowest form the guest has taken a host atom's site, and pushed that atom out.", "r²SCAN": 3.6, "PBEsol": 3.85, "RPBE": 3.65, "optB86b-vdW": 3.66}, {"member": "Pd₂Si", "r²SCAN": 0.41, "PBEsol": 0.66, "RPBE": 0.49, "optB86b-vdW": 0.61}, {"member": "TaSi₂", "note": "In its lowest form the guest has taken a host atom's site, and pushed that atom out.", "r²SCAN": 5.75, "PBEsol": 5.77, "RPBE": 5.76, "optB86b-vdW": 5.62}, {"member": "WSi₂", "note": "In its lowest form the guest has taken a host atom's site, and pushed that atom out. A structure with a host atom further away lies about 0.3 eV lower, and isn't counted. Its own record lists a doubt.", "r²SCAN": 8.35, "PBEsol": 8.29, "RPBE": 8.22, "optB86b-vdW": 8.03}, {"member": "IrSi", "note": "In its lowest form the guest has taken a host atom's site, and pushed that atom out.", "r²SCAN": 2.78, "PBEsol": 3.04, "RPBE": 2.79, "optB86b-vdW": 2.74}]}, {"quantity": "the migration barrier as an interstitial, along the easiest direction, in eV", "methods_and_checks": [{"for": ["C49 TiSi₂", "TiSi", "TiSi₂", "Ti₅Si₃", "CoSi₂", "NiSi", "NiSi₂", "Ni₂Si", "Ni₃Si", "ZrSi₂", "NbSi₂", "MoSi₂", "Mo₃Si", "CsCl-type RuSi", "RhSi", "Pd₂Si", "TaSi₂", "WSi₂", "IrSi"], "about": "Calculated in the DFT code at 0 K, at r²SCAN's structures, which began from a learned potential's search. The other methods are single points. Interstitials' barriers in compounds haven't been checked against measurements."}, {"for": ["VSi₂", "CoSi"], "about": "The other methods are single points. Interstitials' barriers in compounds haven't been checked against measurements."}], "members": [{"member": "C49 TiSi₂", "note": "In its lowest form the guest has taken a host atom's site, and pushed that atom out. Its own record lists a doubt.", "r²SCAN": 2.0, "PBEsol": 2.07, "RPBE": 1.84, "optB86b-vdW": 1.98}, {"member": "TiSi", "note": "In its lowest form the guest has taken a host atom's site, and pushed that atom out.", "r²SCAN": 2.22, "PBEsol": 2.15, "RPBE": 2.05, "optB86b-vdW": 2.05}, {"member": "TiSi₂", "note": "In its lowest form the guest has taken a host atom's site, and pushed that atom out.", "r²SCAN": 1.61, "PBEsol": 1.61, "RPBE": 1.49, "optB86b-vdW": 1.51}, {"member": "Ti₅Si₃", "note": "In its lowest form the guest has taken a host atom's site, and pushed that atom out. Its own record lists a doubt.", "r²SCAN": 2.32, "PBEsol": 2.26, "RPBE": 2.3, "optB86b-vdW": 2.24}, {"member": "VSi₂"}, {"member": "CoSi"}, {"member": "CoSi₂", "note": "In its lowest form the guest has taken a host atom's site, and pushed that atom out.", "r²SCAN": 2.55, "PBEsol": 2.53, "RPBE": 2.27, "optB86b-vdW": 2.41}, {"member": "NiSi", "note": "In its lowest form the guest has taken a host atom's site, and pushed that atom out.", "r²SCAN": 1.78, "PBEsol": 1.7, "RPBE": 1.63, "optB86b-vdW": 1.74}, {"member": "NiSi₂", "note": "In its lowest form the guest has taken a host atom's site, and pushed that atom out.", "r²SCAN": 2.29, "PBEsol": 2.08, "RPBE": 1.85, "optB86b-vdW": 1.9}, {"member": "Ni₂Si", "note": "In its lowest form the guest has taken a host atom's site, and pushed that atom out.", "r²SCAN": 1.83, "PBEsol": 1.87, "RPBE": 1.58, "optB86b-vdW": 1.68}, {"member": "Ni₃Si", "note": "In its lowest form the guest has taken a host atom's site, and pushed that atom out. A structure with a host atom further away lies about 0.4 eV lower, and isn't counted. Its own record lists a doubt.", "r²SCAN": 2.11, "PBEsol": 2.06, "RPBE": 1.81, "optB86b-vdW": 1.91}, {"member": "ZrSi₂", "note": "In its lowest form the guest has taken a host atom's site, and pushed that atom out.", "r²SCAN": 1.77, "PBEsol": 1.82, "RPBE": 1.65, "optB86b-vdW": 1.73}, {"member": "NbSi₂", "note": "In its lowest form the guest has taken a host atom's site, and pushed that atom out.", "r²SCAN": 2.01, "PBEsol": 1.89, "RPBE": 1.88, "optB86b-vdW": 1.87}, {"member": "MoSi₂", "note": "In its lowest form the guest has taken a host atom's site, and pushed that atom out. A structure with a host atom further away lies about 0.3 eV lower, and isn't counted. Its own record lists a doubt.", "r²SCAN": 2.04, "PBEsol": 1.94, "RPBE": 1.89, "optB86b-vdW": 1.84}, {"member": "Mo₃Si", "note": "In its lowest form the guest has taken a host atom's site, and pushed that atom out.", "r²SCAN": 2.88, "PBEsol": 2.79, "RPBE": 2.76, "optB86b-vdW": 2.76}, {"member": "CsCl-type RuSi", "note": "In its lowest form the guest has taken a host atom's site, and pushed that atom out.", "r²SCAN": 3.46, "PBEsol": 3.13, "RPBE": 3.09, "optB86b-vdW": 3.05}, {"member": "RhSi", "note": "In its lowest form the guest has taken a host atom's site, and pushed that atom out.", "r²SCAN": 2.06, "PBEsol": 2.13, "RPBE": 1.91, "optB86b-vdW": 2.05}, {"member": "Pd₂Si", "r²SCAN": 2.83, "PBEsol": 2.9, "RPBE": 2.57, "optB86b-vdW": 2.74}, {"member": "TaSi₂", "note": "In its lowest form the guest has taken a host atom's site, and pushed that atom out.", "r²SCAN": 2.09, "PBEsol": 1.95, "RPBE": 1.93, "optB86b-vdW": 1.93}, {"member": "WSi₂", "note": "In its lowest form the guest has taken a host atom's site, and pushed that atom out. A structure with a host atom further away lies about 0.3 eV lower, and isn't counted. Its own record lists a doubt.", "r²SCAN": 2.06, "PBEsol": 1.91, "RPBE": 1.9, "optB86b-vdW": 1.84}, {"member": "IrSi", "note": "In its lowest form the guest has taken a host atom's site, and pushed that atom out.", "r²SCAN": 2.24, "PBEsol": 1.96, "RPBE": 2.03, "optB86b-vdW": 2.16}]}]}